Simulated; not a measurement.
{"formula": "Ti4AgN2", "space_group": "Cmcm", "property": "Bader charges", "method": {"name": "r²SCAN, with Bader's analysis of the density", "program": "our DFT code", "known_error": "In our tests on over 100 crystals, our DFT code's and VASP's mean charges of an element differed by 0.01 e in the median, and by about 0.3 e at most, in perchlorates, where our DFT code's match a calculation with all the electrons."}, "notes": ["Sites are numbered by element in the order of the structure's list, and are given only where an element's atoms differ by 0.05 e or more.", "A Bader charge is not an oxidation state: in a salt it's usually smaller, and in an alloy it also counts how the atoms share the space.", "Our own script averages the atoms' charges, and gives any maximum of the density on a bond between two like atoms of a non-metal or metalloid to those atoms.", "Electrons between the atoms, as in an electride, count as an atom's unless the density has a maximum there."], "values": {"mean_charges_e": {"Ti": 1.37, "Ag": -1.64, "N": -1.92}, "charges_of_unlike_sites_e": {"Ti1": 1.59, "Ti2": 1.02, "Ti3": 1.44}, "mean_basin_volumes_Å3": {"Ti": 10.4, "Ag": 23.5, "N": 12.2}}, "structure": {"cell": {"a": 3.079, "b": 10.557, "c": 10.998}, "sites": [["Ti", "4a", 0, 0, 0], ["Ti", "4c", 0, 0.4099, 0.25], ["Ti", "8f", 0, 0.2538, 0.6006], ["Ag", "4c", 0, 0.1115, 0.25], ["N", "8f", 0, 0.3675, 0.0597]], "relaxed_in": "r²SCAN", "starting_structure": "a guess, made by putting other elements into a known structure and scaling its cell"}, "ground_state": {"method": "r²SCAN", "program": "our DFT code", "energy_above_hull_meV_per_atom": 113, "magnetic_order": "none"}, "run_times": {"this_property": ["Our DFT code, r²SCAN single point with Bader charges (14 atoms, 576 k-points): 16 s on 16 vCPUs (AMD EPYC)."]}}